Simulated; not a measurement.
{"reaction": "SiCl(CH3)3 + CH3C(O)OH → Si(CH3)3(OC(CH3)(O)) + HCl", "what": "Protolysis in the gas: the CH3C(O)O of CH3C(O)OH takes the place of Cl on Si, and that leaves with its H.", "about": "One reaction of two uncharged molecules in the gas. The first is a precursor for atomic layer or chemical vapour deposition, a fragment of one or the product of its earlier exchanges, and the other a co-reactant, etchant, by-product or radical that it may meet. Such reactions run where doses overlap, and are only analogues of those on a surface. The reaction was listed by rule, so the same pair may react faster in another way, and its molecules may never have been made. Each is taken as a monomer, though some, such as BH3 and many of Al's, dimerise. Formulas show which atoms are joined, and no multiple bonds.", "method": {"program": "PySCF 2.15.1, in Gaussian basis sets with density fitting. Elements beyond Kr have scalar-relativistic core potentials, and lighter ones no relativity.", "search": "The learned potential OrbMol-v2 searched each molecule's shapes, conformers and spins. It sought the path from random guesses with the bonds half made, and by drawing the free molecules together, and followed each saddle down on both sides. Isomers of one complex are taken to interconvert freely.", "structures": "The lowest few forms of each molecule and the lowest path's saddles were relaxed in ωB97X-D3(BJ), in def2-TZVP with def2-SVP on C and H. So were that path's intermediates, and the reactants' complex and the deepest one where the potential binds them by over 34 kJ/mol, in one whole spin. That functional also gave the harmonic vibrations (by finite differences), the dipoles, the Mayer bond orders and the Hirshfeld charges, whose free atoms are spherical, spin-restricted Hartree–Fock ones.", "energies": "Single points on those structures in def2-TZVPD, with no counterpoise correction. ωB97M-V is the main method, and each molecule has the spin that is lowest in it. Open shells are unrestricted, and so is a singlet saddle, pair's complex or molecule with a partly filled d shell, where ωB97X-D3(BJ) finds that lower. Those states were tested for stability only in that functional, from which the others start. The d⁰ molecules of Cr, Ru and Os were tested too, unless a doubt says otherwise, but are taken as open shells only where all four functionals prefer that by 8 kJ/mol or more, since exact exchange favours it. Other singlet molecules are restricted and untested. r²SCAN has no exact exchange, and usually puts barriers too low. Spin–orbit coupling is left out, but for the levels of free O, OH and halogen atoms, which are from separate first-order PBE0 runs in our DFT code.", "CCSD(T)": "On restricted Hartree–Fock orbitals with a frozen core, in def2-TZVPP, plus MP2's change on going to def2-QZVPP. It isn't extrapolated to a complete basis. Transition metals' outer s and p shells, and the d shells of Ga to Br and In to I, are correlated in these valence bases with no counterpoise correction, which overbinds their saddles and complexes (by up to 26 kJ/mol, or 39%, in a few tests in MP2).", "thermal_terms": "Ideal gases at 1 bar, of rigid rotors with unscaled harmonic vibrations, each in one conformer. The entropy of modes under about 100 cm⁻¹ is damped by Grimme's formula. All the methods share these terms.", "rates": "Transition-state theory from the free reactants over each saddle, with Eckart's tunnelling. That is in series with their meeting, as hard spheres 5 Å across, and with the products' parting, by detailed balance with such a meeting (or for a single product, with its falling apart at kT/h). They're forward rates, in the limit of high pressure, with any complex in a steady state. An error of 10 kJ/mol changes one eightfold at 300 °C. The shared entropies' error can be tenfold too, and isn't in the spread."}, "known_errors": ["Against measurements on small molecules, ωB97M-V missed three of our five marks. Its reaction enthalpies are off by 7 kJ/mol on average (8%) in 27 cases with no transition metal, which passed, and by 20 (24%) in 14 with one, which missed. Its 16 rates of abstraction are off threefold on average, which passed. Its 12 other rates are off twentyfold, and their changes between like cases by 106%, which missed. The worst are its only two of transition metals: Ti(NMe2)4 with NH3 is ten million times too slow, for no known reason, and Fe(CO)4 with H2, which changes spin, 20,000 times too fast. Its 20 activation energies are off by 7 kJ/mol (42%), which missed. In that order CCSD(T), which lacks that Ti case, is off by 6%, 16%, elevenfold, eightfold and 21%. Four more cases have no calculated rate. Nearly all the rates are of silanes and germanes, and none is of Mo, W, Ru, Rh or Ir, nor of an exchange between centres, a silylation, an addition to an oxo or a transfer of O.", "In 47 random cases with a rate, most of them small, a separate search from other random starts gave one over ten times higher in 1 (2%), by 300,000 times, and over ten times lower in 2.", "DFT refines only the potential's lowest saddle for a stage, unless that fails. "], "molecules": {"SiCl(CH3)3": {"spin": "singlet", "reacting_bonds": ["Si–Cl 2.08 Å, order 1.09"], "charges_e": ["Si +0.39"], "dipole_D": 2.32, "symmetry_number": 3}, "CH3C(O)OH": {"spin": "singlet", "reacting_bonds": ["H–O 0.97 Å, order 0.95"], "dipole_D": 1.77, "symmetry_number": 1}, "Si(CH3)3(OC(CH3)(O))": {"spin": "singlet", "reacting_bonds": ["Si–O 1.71 Å, order 0.94; summed over that group's 2 donor atoms, 1.00"], "charges_e": ["Si +0.45"], "dipole_D": 1.81, "symmetry_number": 1}, "HCl": {"spin": "singlet", "reacting_bonds": ["H–Cl 1.28 Å, order 0.99"], "dipole_D": 1.26, "symmetry_number": 1}}, "reaction_enthalpy_at_298_K_kJ_mol": {"ωB97M-V": 5.2, "PW6B95-D3(BJ)": 7.7, "PBE0-D3(BJ)": 12.8, "r²SCAN-D4": 7.8, "CCSD(T)": 2.4, "range": "10.4 kJ/mol, of values near zero", "signs": "agree"}, "of_which_zero_point_kJ_mol": -11.6, "reaction_entropy_at_298_K_J_mol_K": -19.6, "ωB97M-V_reaction_free_energy_at_1_bar_kJ_mol": {"100 °C": 13.0, "200 °C": 15.4, "300 °C": 17.8, "400 °C": 20.2}, "paths": [{"whole_spin": "singlet", "tries": 128, "path": "The lowest found. A lower one may exist.", "stages": [{"saddle_between": "the reactants' complex and the products' complex, by descents on the potential, whose saddle is like this one", "imaginary_mode_cm-1": "148i", "enthalpy_over_the_free_reactants_at_298_K_kJ_mol": {"ωB97M-V": 85.7, "PW6B95-D3(BJ)": 88.4, "PBE0-D3(BJ)": 85.1, "r²SCAN-D4": 80.7, "CCSD(T)": 92.1, "range": "11.4 kJ/mol, 13% of their mean size", "signs": "agree"}, "of_which_zero_point_kJ_mol": 3.5, "entropy_at_298_K_J_mol_K": -179.2, "parting": ["Si–Cl 2.40 Å, order 0.64", "H–O 1.02 Å, order 0.79"], "forming": ["Si–O 2.02 Å, order 0.50", "H–Cl 1.87 Å, order 0.26"], "charge_on_the_first_reactants_atoms_e": -0.18, "structure_Å": "C 0.00 0.00 0.00; H 0.82 0.40 0.62; H -0.82 0.73 -0.03; H 0.40 -0.12 -1.02; Si -0.56 -1.63 0.72; C 0.98 -2.47 1.41; H 1.32 -1.91 2.30; H 0.76 -3.51 1.74; H 1.81 -2.52 0.69; C -1.58 -1.52 2.30; H -0.92 -1.33 3.16; H -2.10 -2.47 2.48; H -2.35 -0.73 2.24; Cl -2.69 -1.54 -0.40; C 0.45 -3.88 -2.85; H 0.79 -3.39 -3.78; H 1.30 -4.28 -2.28; H -0.22 -4.70 -3.12; C -0.32 -2.90 -2.01; O -0.24 -2.95 -0.77; O -1.06 -2.07 -2.67; H -1.72 -1.65 -2.00"}]}], "rates": {"°C": [100, 200, 300, 400], "log10_rate_constant_cm3_per_molecule_and_s": {"ωB97M-V": [-27.9, -25.2, -23.5, -22.3], "PW6B95-D3(BJ)": [-28.2, -25.5, -23.7, -22.5], "PBE0-D3(BJ)": [-27.8, -25.2, -23.4, -22.2], "r²SCAN-D4": [-27.2, -24.7, -23.0, -21.9], "CCSD(T)": [-28.8, -25.9, -24.1, -22.8], "range": [1.6, 1.2, 1.1, 0.9]}, "ωB97M-V_log10_chance_per_collision": [-18.4, -15.8, -14.1, -12.9], "ωB97M-V_limited_at_300_°C_by": "a saddle", "ωB97M-V_tunnelling_factor_at_the_highest_saddle": [1.0, 1.0, 1.0, 1.0]}, "run_times": ["search over shapes, conformers and spins, with the learned potential OrbMol-v2, 4 runs (2 to 20 atoms): 10 to 62 s each on 4 vCPUs (AMD EPYC, Intel Xeon).", "ωB97X-D3(BJ) relaxations and vibrations, and single points in four functionals, in PySCF, 2 runs (14 to 20 atoms): 279 to 860 s each on 8 vCPUs (AMD EPYC, Intel Xeon).", "ωB97X-D3(BJ) relaxations and vibrations, and single points in four functionals, in PySCF, 2 runs (2 to 8 atoms): 8 to 142 s each on 4 vCPUs (AMD EPYC).", "search for a reaction's path, with the learned potential OrbMol-v2, 2 runs (22 atoms): 972 to 1,056 s each on 16 vCPUs (AMD EPYC).", "ωB97X-D3(BJ) saddle search and vibrations, and single points in four functionals, in PySCF (22 atoms): 2,349 s on 8 vCPUs (AMD EPYC).", "CCSD(T) in a triple-zeta basis, and MP2 in that and a quadruple-zeta one, in PySCF, 2 runs (20 to 22 atoms): 3,474 to 7,088 s each on 32 vCPUs (AMD EPYC, Intel Xeon).", "CCSD(T) in a triple-zeta basis, and MP2 in that and a quadruple-zeta one, in PySCF (14 atoms): 504 s on 16 vCPUs (AMD EPYC).", "CCSD(T) in a triple-zeta basis, and MP2 in that and a quadruple-zeta one, in PySCF (8 atoms): 94 s on 8 vCPUs (AMD EPYC).", "CCSD(T) in a triple-zeta basis, and MP2 in that and a quadruple-zeta one, in PySCF (2 atoms): 4 s on 4 vCPUs (AMD EPYC)."]}